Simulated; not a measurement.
{"formula": "Nb3AsP6O24", "space_group": "R3", "property": "surface energy and band edges", "of": {"face": "(1 0 -1 4)", "terminations": ["half a plane of O, with O at 0.42 Å, O at 0.78 Å, O at 0.87 Å, half a plane of P at 1.04 Å, O at 1.84 Å, half a plane of O at 1.98 Å and P2O at 2.31 Å beneath it as cut", "half a plane of O, with O at 0.28 Å, O at 0.59 Å, O at 0.69 Å, half a plane of P at 0.96 Å, O at 1.75 Å, half a plane of O at 2.05 Å and 2 P at 2.16 Å beneath it as cut"]}, "method": {"name": "r²SCAN on a slab", "program": "dft"}, "notes": ["The cut isn't flat, but goes round some atoms.", "The cut breaks 4.6 Nb–O (1.95 to 2.01 Å) and 2.8 As–O (2.02 to 2.21 Å) bonds per nm², for the two new faces together.", "The slab's two sides differ, so its energy and stress are their means, and any pair of numbers is in the order of the terminations.", "The slab is bare and stoichiometric. A learned potential (PET-OMat) chose its cut.", "The remaining notes are on the crystal's structure and ground state.", "The gap in r²SCAN is typically 20 to 30% too narrow, by our tests."], "caution": "Some of these results are doubtful; see the notes after them.", "structure": {"cell": {"a": 8.66, "c": 22.363}, "sites": [["Nb", "3a", 0, 0, 0], ["Nb", "3a", 0, 0, 0.2161], ["Nb", "3a", 0, 0, 0.4956], ["As", "3a", 0, 0, 0.7098], ["P", "9b", 0.0089, 0.7293, 0.1059], ["P", "9b", 0.0543, 0.3866, 0.2735], ["O", "9b", 0.0207, 0.1952, 0.5493], ["O", "9b", 0.02, 0.8307, 0.1639], ["O", "9b", 0.069, 0.8625, 0.053], ["O", "9b", 0.0799, 0.8396, 0.7645], ["O", "9b", 0.1456, 0.4718, 0.9299], ["O", "9b", 0.1565, 0.6788, 0.113], ["O", "9b", 0.1797, 0.4495, 0.6199], ["O", "9b", 0.1858, 0.4516, 0.3247]], "relaxed_in": "r²SCAN", "starting_structure": "a guess, made by putting other elements into another crystal's structure, and relaxing or resizing it with learned potentials", "slab": {"atoms": 170, "thickness_A": 22.4, "surface_cell": {"a": 8.66, "b": 12.47, "gamma": 90.0}}}, "values": {"mean_surface_energy_J_per_m2": null, "ionisation_energy_eV": null, "electron_affinity_eV": null}, "ground_state": {"method": "r²SCAN", "program": "dft", "energy_above_hull_meV_per_atom": 0, "magnetic_order": "none"}, "notes_on_the_results": {"notes": ["As cut, the slab has an electric field inside, from a polar cut or from charge that passes between its sides, and it wasn't relaxed. Another termination of this face needn't have one. Such a field tilts a slab's levels, and makes its energy depend on its thickness. So its figures are unreliable, and none is given as a value."], "on_the_method": {"known_error": "None applies, since it gives no value."}}, "run_times": {"this_property": ["The learned potential PET-OMat, first guess at the structure, which DFT may not use (34 atoms): 11 s on 4 vCPUs (Intel Xeon).", "The learned potential PET-OMat, screening and relaxations of candidate slabs, 6 runs: from 2.9 min (at most 128 atoms, 1 face) to 13 min (at most 128 atoms, 9 faces) on 16 vCPUs, summing to 40 min.", "r²SCAN single point, 20 runs: from 18 s (68 atoms, 9 k-points, cell with vacuum) to 12 min (170 atoms, 35 k-points, cell with vacuum) on 16 vCPUs, summing to 73 min.", "r²SCAN single point, 5 runs (34 atoms): from 39 s to 58 s (both of those: 36 k-points) on 4 vCPUs (AMD EPYC), summing to 4.2 min.", "r²SCAN relaxation in a fixed cell, 3 runs (cell with vacuum): from 30 s (68 atoms, 4 k-points, 8 steps) to 1.9 min (102 atoms, 25 k-points, 8 steps) on 16 vCPUs (AMD EPYC), summing to 2.9 min.", "r²SCAN single point with band energies (102 atoms, 49 k-points, bands at 8 k-points, cell with vacuum): 2.5 min on 16 vCPUs (AMD EPYC).", "r²SCAN single point with band energies, 2 runs (34 atoms, bands at 1 k-point): 18 s (16 k-points) and 23 s (25 k-points) on 4 vCPUs (AMD EPYC).", "HSE06 single point with band energies (34 atoms, 25 k-points, bands at 2 k-points): 77 s on 16 vCPUs (AMD EPYC).", "HSE06 single point (68 atoms, 9 k-points, cell with vacuum): 2.4 min on 16 vCPUs (AMD EPYC).", "Together these used 33 vCPU-hours.", "These runs were for 6 cuts of its faces together."]}}